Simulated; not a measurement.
{"formula": "Pd3AgSb8", "space_group": "R-3", "property": "Bader charges", "method": {"name": "r²SCAN, with Bader's analysis of the density", "program": "our DFT code", "known_error": "In our tests on over 100 crystals, our DFT code's and VASP's mean charges of an element differed by 0.01 e in the median, and by about 0.3 e at most, in perchlorates, where our DFT code's match a calculation with all the electrons."}, "notes": ["A Bader charge is not an oxidation state: in a salt it's usually smaller, and in an alloy it also counts how the atoms share the space.", "Our own script averages the atoms' charges, and gives any maximum of the density on a bond between two like atoms of a non-metal or metalloid to those atoms.", "Electrons between the atoms, as in an electride, count as an atom's unless the density has a maximum there.", "The values leave out spin–orbit coupling."], "values": {"mean_charges_e": {"Pd": -0.53, "Ag": -0.25, "Sb": 0.23}, "mean_basin_volumes_Å3": {"Pd": 19.9, "Ag": 20.4, "Sb": 25.6}}, "structure": {"cell": {"a": 9.302, "c": 11.421}, "sites": [["Pd", "9d", 0.5, 0, 0.5], ["Ag", "3b", 0, 0, 0.5], ["Sb", "6c", 0, 0, 0.1254], ["Sb", "18f", 0.0016, 0.2582, 0.6281]], "relaxed_in": "r²SCAN", "starting_structure": "a guess, made by putting other elements into another crystal's structure, and relaxing or resizing it with learned potentials"}, "ground_state": {"method": "r²SCAN", "program": "our DFT code", "energy_above_hull_meV_per_atom": 42, "magnetic_order": "none"}, "run_times": {"this_property": ["Our DFT code, r²SCAN single point with Bader charges (12 atoms, 324 k-points): 31 s on 16 vCPUs (Intel Xeon)."]}}